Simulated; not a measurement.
{"property": "local vibrational modes of a defect", "host": "wurtzite GaN", "formula": "GaN", "defect": "Cd on a site of Ga paired with an interstitial H", "symbol": "Cd_Ga–H_i", "charge": "0", "space_group_of_the_host": "P6_3mc", "series": ["Local modes of an interstitial H paired with another defect, in wurtzite GaN", "Local modes of Cd_Ga–H_i in wurtzite GaN, by charge", "Local modes of Cd_Ga–H_i(0) across hosts"], "method": "Every value is calculated by DFT, and not measured, in the plane-wave PAW program VASP 6.6.1, and is in the meta-GGA r²SCAN unless it's under another method's name. The cell has 72 sites, on the lattice of r²SCAN in our DFT code, with one mean-value k-point, a cutoff of 500 eV and the PAW files Cd_GW, Ga_d_GW, H_GW and N_GW_new. Each run began with a rough one in PBEsol. The form and spin that it starts from were the lowest at this charge in HSE06, in a search of many sites, shapes and spins in our DFT code, on an earlier build, in which this charge is stable for some Fermi levels. That leaves out states whose carrier spreads into the host's bands. Such a search misses a lower form in about 4% of cases. r²SCAN relaxed that start, and moved the light atom (H#1) by ±0.02 Å along three axes. The other force constants began as the perfect supercell's in r²SCAN, with guessed springs for new bonds. Those that a local mode needs were then calculated, by further moves along it, until at least 95% of it lay along calculated moves. That analysis is by our own code. To compare methods, the screened hybrid HSE06 and the GGAs PBEsol and RPBE were each set to relax the defect in that cell, and to move it there along the highest of those modes, up to three (only the highest of a degenerate set), allowing for a small change in their shape. All keep that one lattice. Each method's own would change its values. A stretch's anharmonic levels solve Schrödinger's equation on r²SCAN's curve along that mode alone. That leaves out its coupling to bends, rotation and the neighbours' own motion, which matters most for H between two atoms or in a strong hydrogen bond. There is no dispersion term, spin–orbit coupling, temperature or zero-point expansion of the lattice.", "lab_check": "For modes of H, r²SCAN passed a check against 43 measured lines, mostly stretches, in Si, Ge, III–V and II–VI compounds and oxides. Taking the anharmonic fundamental where one is given, it was 3.3% off on average and 12% at worst, and its changes between defects in one host were 15% off, with the right sign in all 61 that were over 3%. Ten of those stretches have only a harmonic value, which was 5% too high on average. With the same anharmonic shifts, HSE06 was about 4% off (mostly too high), PBEsol 6% (mostly too low) and RPBE 3%. Over both H and heavier atoms, 45 isotope shifts were 4.6% off. Most of the measured lines were read in abstracts, reviews and tables, and no mode in a gap of the host's bands was among them.", "known_error": "In 95 defects in oxides, nitrides and other crystals with wide gaps, a cell of about twice this size changed local modes by 0.5% on average and 2.6% at most, but for one that relaxed otherwise. A 2×2×2 k-mesh changed those of about 120 defects by 0.2% on average and 3% at most. Harder PAW files at 950 eV changed 115 defects' modes by 0.5% on average and 7% at most. Moving every atom changed three defects' by at most 0.2%. A mode near a band's edge can count as local in one cell and not in another, and one can be missed if it's weakly localised, above all in a gap, or if it lies mostly on a displaced neighbour. Under 1,000 cm⁻¹ HSE06's values, which come from its forces, are now and then rough. ", "definitions": "A local mode here lies outside the perfect crystal's phonon bands (over 1% above their top, or in a gap and 2.5% clear of them), and has at least 30% of its kinetic energy on the light atoms and their neighbours. The defect's other atoms may have modes of their own, which are given apart, and only where they were calculated and lie over 2% above the bands. The point group is that of the atoms within about 3 Å of the defect, to 0.05 Å. Modes that it makes degenerate are given as one, at their mean, since the cell's shape and its k-points can split them, and can lower the point group too. Wavenumbers are harmonic unless they're called anharmonic, and are for each element's commonest isotope. Whether a mode shows in infrared absorption or Raman scattering isn't calculated. A light atom's force constants and own wavenumbers are with every other atom held, along its three principal axes, and aren't lines of a spectrum. Its quartiles are those of the wavenumbers among which its kinetic energy along that axis is shared once all atoms move. Inside the host's bands these are rough, since they rest mostly on the perfect crystal's force constants, and are no sharp lines. A small v is a vacancy.", "structure_in_r²SCAN": {"shape": "One Cd lies on a 4-fold site of Ga, with 4 N at 2.15 to 2.35 Å. One H lies between the sites, with 1 N at 1.03 Å. Those two atoms are 3.38 Å apart.", "point_group": "Cs", "atoms_Å": {"H#1": "0.000 0.000 0.000", "N#2": "-0.839 0.487 0.332", "Cd#3": "-2.763 1.594 1.108", "N#4": "0.425 -2.105 0.472"}, "largest_force_left_eV/Å": 0.005}, "electrons_in_r²SCAN": {"net_spin_μB": 0, "least_gap_within_one_spin_at_the_k_point_eV": 3.41, "energies_of_other_net_spins_above_it_unrelaxed_eV": {"2 μB": 3.38}}, "top_of_the_host's_phonon_bands_in_r²SCAN": "742 cm⁻¹, from the force constants of a perfect cell of 156 sites. Those lack the long-range field of the longest longitudinal optical waves, which may lie higher, or in a gap. Without that field a gap among the optical bands can also close, and a mode in it then isn't listed.", "local_modes": [{"r²SCAN_wavenumber_cm⁻¹": 3310, "degeneracy": 1, "lies": "346% above the host's phonon bands", "motion": "It mainly stretches N#2–H#1.", "shares_of_its_kinetic_energy": {"H#1": 0.94, "N#2": 0.06}, "moves_for_a_longest_of_1": {"H#1": "0.82 -0.47 -0.33", "N#2": "-0.06 0.03 0.02"}, "changes_of_bonds_with_those_moves": {"H#1–N#2": 1.07}, "direction_of_H#1's_move": "71° from the c axis", "isotopes_in_r²SCAN": [{"change": "D in place of H at H#1", "wavenumber_cm⁻¹": 2415, "shift_cm⁻¹": -895.2, "ratio_of_H's_to_D's": 1.371}, {"change": "¹⁵N in place of ¹⁴N at N#2", "wavenumber_cm⁻¹": 3303, "shift_cm⁻¹": -6.9}], "anharmonic_in_r²SCAN": {"fundamental_cm⁻¹": 3147, "change_from_the_harmonic_%": -4.9, "first_overtone_cm⁻¹": 6126, "fundamental_with_D_cm⁻¹": 2328, "ratio_of_H's_to_D's": 1.352, "change_in_N#2–H#1_in_Å_and_energy_in_eV": ["-0.265 2.582", "-0.132 0.453", "0.000 0.000", "0.132 0.250", "0.265 0.766", "0.397 1.337", "0.530 1.868"]}, "by_method_cm⁻¹": {"r²SCAN": 3310, "HSE06": 3348, "PBEsol": 3133, "RPBE": 3223}, "methods'_range_as_%_of_their_mean": 6.6}, {"r²SCAN_wavenumber_cm⁻¹": 1020, "degeneracy": 1, "lies": "37% above the host's phonon bands", "motion": "H#1 moves across its bond to N#2: a bend, or wag.", "shares_of_its_kinetic_energy": {"H#1": 0.97}, "moves_for_a_longest_of_1": {"H#1": "0.32 -0.10 0.94"}, "direction_of_H#1's_move": "20° from the c axis", "isotopes_in_r²SCAN": [{"change": "D in place of H at H#1", "no_value": "It then mixes with other modes, or no longer counts as local."}], "by_method_cm⁻¹": {"r²SCAN": 1020, "HSE06": 1027, "PBEsol": 987, "RPBE": 997}, "methods'_range_as_%_of_their_mean": 4.0}, {"r²SCAN_wavenumber_cm⁻¹": 982, "degeneracy": 1, "lies": "32% above the host's phonon bands", "motion": "H#1 moves across its bond to N#2: a bend, or wag.", "shares_of_its_kinetic_energy": {"H#1": 0.96}, "moves_for_a_longest_of_1": {"H#1": "-0.48 -0.88 0.07"}, "direction_of_H#1's_move": "86° from the c axis", "isotopes_in_r²SCAN": [{"change": "D in place of H at H#1", "no_value": "It then mixes with other modes, or no longer counts as local."}], "by_method_cm⁻¹": {"r²SCAN": 982, "HSE06": 985, "PBEsol": 944, "RPBE": 960}, "methods'_range_as_%_of_their_mean": 4.2}, {"r²SCAN_wavenumber_cm⁻¹": 407, "degeneracy": 1, "lies": "in the gap between the host's phonon bands, from 342 to 538 cm⁻¹", "motion": "It's mostly a motion of other atoms, with under a tenth of its kinetic energy on H#1.", "shares_of_its_kinetic_energy": {"N#2": 0.8, "H#1": 0.05}, "moves_for_a_longest_of_1": {"H#1": "-0.79 0.45 0.31", "N#2": "-0.81 0.48 0.35", "N#4": "-0.02 0.12 -0.02"}, "isotopes_in_r²SCAN": [{"change": "D in place of H at H#1", "wavenumber_cm⁻¹": 397, "shift_cm⁻¹": -10.4, "ratio_of_H's_to_D's": 1.026}, {"change": "¹⁵N in place of ¹⁴N at N#2", "wavenumber_cm⁻¹": 396, "shift_cm⁻¹": -10.9}]}], "light_atoms_in_r²SCAN": [{"atom": "H#1", "neighbours_Å": {"N#2": 1.025}, "nearest_N_O_or_F_that_it_faces": "N#4, at 2.20 Å from it and 2.89 Å from N#2, with an angle of 123° at the H", "principal_axes": [{"axis": "-0.82 0.47 0.33", "force_constant_eV/Å²": 38.1, "own_wavenumber_cm⁻¹": 3206, "quartiles_cm⁻¹": [3310, 3310, 3310]}, {"axis": "0.32 -0.10 0.94", "force_constant_eV/Å²": 3.78, "own_wavenumber_cm⁻¹": 1009, "quartiles_cm⁻¹": [1020, 1020, 1020]}, {"axis": "0.48 0.87 -0.07", "force_constant_eV/Å²": 3.47, "own_wavenumber_cm⁻¹": 967, "quartiles_cm⁻¹": [980, 980, 980]}], "harmonic_zero_point_energy_saved_by_D_meV": 92}], "bonds_by_method_Å": {"H#1–N#2": {"r²SCAN": 1.025, "HSE06": 1.025, "PBEsol": 1.044, "RPBE": 1.033}, "H#1···N#4": {"r²SCAN": 2.199, "HSE06": 2.194, "PBEsol": 2.178, "RPBE": 2.189}}, "host_crystal": {"primitive_cell_Å": ["3.1839 0.0000 0.0000", "-1.5920 2.7574 0.0000", "0.0000 0.0000 5.1846"], "supercell_matrices": {"72 sites": [[-2, 1, 1], [2, -1, 1], [3, 3, 1]]}}, "run_times": ["r²SCAN relaxation, force constants and local modes, in VASP, in the small cell (73 atoms): 2,920 s on 16 vCPUs (AMD EPYC).", "HSE06 relaxation and displacements, in VASP, in the small cell (73 atoms): 1,685 s on 32 vCPUs (Intel Xeon).", "PBEsol relaxation and displacements, in VASP, in the small cell (73 atoms): 386 s on 16 vCPUs (AMD EPYC).", "RPBE relaxation and displacements, in VASP, in the small cell (73 atoms): 493 s on 16 vCPUs (AMD EPYC).", "r²SCAN single point at another spin, in VASP, in the small cell (73 atoms): 341 s on 16 vCPUs (AMD EPYC)."]}